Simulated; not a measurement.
{"formula": "SrCaAg", "space_group": "Pnma", "property": "Bader charges", "method": {"name": "r²SCAN, with Bader's analysis of the density", "program": "our DFT code", "known_error": "In our tests on over 100 crystals, our DFT code's and VASP's mean charges of an element differed by 0.01 e in the median, and by about 0.3 e at most, in perchlorates, where our DFT code's match a calculation with all the electrons."}, "notes": ["A Bader charge is not an oxidation state: in a salt it's usually smaller, and in an alloy it also counts how the atoms share the space.", "Our own script averages the atoms' charges, and gives any maximum of the density on a bond between two like atoms of a non-metal or metalloid to those atoms.", "Electrons between the atoms, as in an electride, count as an atom's unless the density has a maximum there."], "values": {"mean_charges_e": {"Sr": 1.2, "Ca": 1.14, "Ag": -2.35}, "mean_basin_volumes_Å3": {"Sr": 25.5, "Ca": 19.8, "Ag": 56.5}}, "structure": {"cell": {"a": 8.467, "b": 4.805, "c": 10.013}, "sites": [["Sr", "4c", 0.0258, 0.25, 0.1727], ["Ca", "4c", 0.1438, 0.25, 0.5639], ["Ag", "4c", 0.2693, 0.25, 0.8727]], "relaxed_in": "r²SCAN", "starting_structure": "a guess, made by putting other elements into another crystal's structure, and relaxing or resizing it with learned potentials"}, "ground_state": {"method": "r²SCAN", "program": "our DFT code", "energy_above_hull_meV_per_atom": 8, "magnetic_order": "none"}, "run_times": {"this_property": ["Our DFT code, r²SCAN single point with Bader charges (12 atoms, 250 k-points): 18 s on 16 vCPUs (Intel Xeon)."]}}